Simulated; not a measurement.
{"series": "Selective deposition: each precursor on a layer of Hthd [2,2,6,6-tetramethyl-3,5-heptanedione (enol)] on bare TiN(100)", "what_changes": "the precursor", "about": "These values are gathered from the members' own records, and the series may have further members that aren't given here. A pair of members is compared in the methods that have both. The methods disagree on it if two put it in opposite orders, each by more than any stated margin, and it's otherwise too close to tell if one is within that margin. Signs are counted likewise. A percentage is null where the mean size is within the margin. Agreement between methods doesn't show that they're right.", "quantities": [{"quantity": "the whole precursor's adsorption energy on the full layer, in eV", "methods_and_checks": ["Plane-wave PAW DFT on slabs in the DFT code. Learned potentials proposed the structures, r²SCAN+rVV10 converged them, and any other method is a single point on those. Energies have no zero-point terms. Each member has the fastest of its searched reactions, by transition-state theory at 250 °C and 10 Pa, so the sort can change along the series. A product can fall back until its by-product leaves, or until a further step uses it up, which is assumed to take a second. An H atom that splits off an arriving molecule on a metal is assumed not to return. The layer is one packing in a small periodic cell, on an ideal slab, and a missing molecule repeats in every cell. A real layer has a range of gaps, and boundaries and dirt, and can spread aside to make room. A co-reactant can also change it, as by hydrolysing a silane's remaining ligands. So these numbers don't say whether a real film grows. No barrier in a layer has been checked against a measurement. Forty cases on layers were searched again, from another seed and with twice the effort. In r²SCAN+rVV10, 76 bound states moved by 0.06 eV on average (5% of the binding), and three were lower by 0.2 to 0.9 eV. 126 reactions' tops moved by 0.15 eV (13% of their mean distance from the gas's level): 12 were lower by 0.2 to 1.3 eV, and 14 higher by 0.2 to 1.0. So the fastest rate at 250 °C moved over a hundredfold on 17 of 75 faces. Both searches share their potentials and their rules for sites, and can miss the same path. These are calculated steps on ideal slabs, and no forecast of whether or where a film grows, even where the methods agree. A rule that we built on such steps called 22 of 50 published cases of selective deposition rightly (44%), where always saying “no selectivity” gets 25."], "members": [{"member": "MoCl₅ [molybdenum pentachloride]", "r²SCAN+rVV10": -5.58, "rev-vdW-DF2": -4.66, "optB88-vdW": -4.96}, {"member": "MoO₂Cl₂ [dichlorodioxomolybdenum]", "note": "It binds more strongly beyond a barrier to its entry. It's held by a transfer of charge, with no bond, and so this depends on its coverage.", "r²SCAN+rVV10": -1.53, "rev-vdW-DF2": -1.03, "optB88-vdW": -1.34}, {"member": "RuO₄ [ruthenium tetroxide]", "r²SCAN+rVV10": -6.86, "rev-vdW-DF2": -5.6, "optB88-vdW": -6.11}]}, {"quantity": "the energy of the fastest reaction's top on the full layer, from the reactants, in eV"}, {"quantity": "the whole precursor's adsorption energy on the layer with one molecule missing, in eV", "methods_and_checks": ["Plane-wave PAW DFT on slabs in the DFT code. Learned potentials proposed the structures, r²SCAN+rVV10 converged them, and any other method is a single point on those. Energies have no zero-point terms. Each member has the fastest of its searched reactions, by transition-state theory at 250 °C and 10 Pa, so the sort can change along the series. A product can fall back until its by-product leaves, or until a further step uses it up, which is assumed to take a second. An H atom that splits off an arriving molecule on a metal is assumed not to return. The layer is one packing in a small periodic cell, on an ideal slab, and a missing molecule repeats in every cell. A real layer has a range of gaps, and boundaries and dirt, and can spread aside to make room. A co-reactant can also change it, as by hydrolysing a silane's remaining ligands. So these numbers don't say whether a real film grows. No barrier in a layer has been checked against a measurement. Forty cases on layers were searched again, from another seed and with twice the effort. In r²SCAN+rVV10, 76 bound states moved by 0.06 eV on average (5% of the binding), and three were lower by 0.2 to 0.9 eV. 126 reactions' tops moved by 0.15 eV (13% of their mean distance from the gas's level): 12 were lower by 0.2 to 1.3 eV, and 14 higher by 0.2 to 1.0. So the fastest rate at 250 °C moved over a hundredfold on 17 of 75 faces. Both searches share their potentials and their rules for sites, and can miss the same path. These are calculated steps on ideal slabs, and no forecast of whether or where a film grows, even where the methods agree. A rule that we built on such steps called 22 of 50 published cases of selective deposition rightly (44%), where always saying “no selectivity” gets 25."], "members": [{"member": "MoCl₅ [molybdenum pentachloride]", "r²SCAN+rVV10": -6.71, "rev-vdW-DF2": -5.81, "optB88-vdW": -6.12}, {"member": "MoO₂Cl₂ [dichlorodioxomolybdenum]", "r²SCAN+rVV10": -4.82, "rev-vdW-DF2": -4.06, "optB88-vdW": -4.34}, {"member": "RuO₄ [ruthenium tetroxide]", "note": "No sound bound state of the whole precursor was found, but a pose reacted as DFT relaxed it."}]}, {"quantity": "the energy of the fastest reaction's top on the layer with one molecule missing, from the reactants, in eV"}]}